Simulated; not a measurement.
{"formula": "Rb2PbNb2O7", "space_group": "Imm2", "property": "Bader charges", "method": {"name": "r²SCAN, with Bader's analysis of the density", "program": "our DFT code", "known_error": "In our tests on over 100 crystals, our DFT code's and VASP's mean charges of an element differed by 0.01 e in the median, and by about 0.3 e at most, in perchlorates, where our DFT code's match a calculation with all the electrons."}, "notes": ["Sites are numbered by element in the order of the structure's list, and are given only where an element's atoms differ by 0.05 e or more.", "A Bader charge is not an oxidation state: in a salt it's usually smaller, and in an alloy it also counts how the atoms share the space.", "Our own script averages the atoms' charges, and gives any maximum of the density on a bond between two like atoms of a non-metal or metalloid to those atoms.", "The values leave out spin–orbit coupling.", "The remaining notes are on the crystal's structure and ground state.", "In a wide-gap oxide of Ti, V, Nb, Ta, Mo or W, the gap in r²SCAN is typically 0 to 15% below the measured edge of absorption, by our tests."], "structure": {"cell": {"a": 3.994, "b": 22.369, "c": 4.177}, "sites": [["Rb", "4d", 0, 0.1915, 0], ["Pb", "2a", 0, 0, 0.08], ["Nb", "4d", 0, 0.4055, 0.0221], ["O", "2b", 0, 0.5, 0.9311], ["O", "4d", 0, 0.0861, 0.4599], ["O", "4d", 0, 0.3239, 0.9789], ["O", "4d", 0, 0.4104, 0.4656]], "relaxed_in": "r²SCAN", "starting_structure": "a guess, made by putting other elements into another crystal's structure, and relaxing or resizing it with learned potentials"}, "values": {"mean_charges_e": {"Rb": 0.85, "Pb": 1.43, "Nb": 2.8, "O": -1.25}, "charges_of_unlike_sites_e": {"O1": -1.32, "O2": -1.28, "O3": -1.21, "O4": -1.23}, "mean_basin_volumes_Å3": {"Rb": 24.6, "Pb": 19.8, "Nb": 9.3, "O": 14.1}}, "ground_state": {"method": "r²SCAN", "program": "our DFT code", "energy_above_hull_meV_per_atom": 0, "magnetic_order": "none"}, "notes_on_the_results": {"notes": ["The remaining notes are on the crystal's structure and ground state.", "The crystal's relaxation began in space group Cm with 12 atoms in the primitive cell, and ended within 0.03 Å of the higher symmetry of space group Imm2."]}, "run_times": {"this_property": ["Our DFT code, r²SCAN single point with Bader charges (12 atoms, 200 k-points): 73 s on 4 vCPUs (Intel Xeon)."]}}